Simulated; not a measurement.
{"title": "In (adatom) + Si (top layer) → In (top layer) + Si (adatom), on Si(001)-2×1, strained by +3.0% in its plane", "sort": "incorporation of an adatom", "process": "epitaxy on Si from the vapour, or its doping, pretreatment or contamination", "equation": "In (adatom) + Si (top layer) → In (top layer) + Si (adatom)", "surface": "Si(001)-2×1, strained by +3.0% in its plane: rows of dimers, eight to a cell. It is clean.", "series": [{"series": "incorporation of an adatom, as the dopant changes (crystal: Si; face: (001)-2×1; cover: none; strain: strained by +3.0% in its plane)", "what_changes": "the dopant", "here": "In"}, {"series": "incorporation of an adatom, as the strain changes (dopant: In; crystal: Si; face: (001)-2×1; cover: none)", "what_changes": "the strain", "here": "strained by +3.0% in its plane"}], "method": {"slab": "The slab has 7 atomic layers, and was built, before its strain, at the bulk's r²SCAN+rVV10 lattice constants. Its lowest two layers are held, as is the underside's ending of H. The top's reconstruction and cover were chosen, and weren't tested against others. For this record DFT relaxed all but the 64 held atoms of the slab's 145 (InSi₁₁₂H₃₂), in a periodic cell of 15.84 by 15.84 Å at 90° (2.51 nm²) that is 25 Å high.", "dft": "Plane-wave PAW DFT in our DFT code, with a cutoff of 510 eV (around which the plane waves fade out), the single k-point (0.25, 0.25), Gaussian smearing of 0.02 eV and a dipole correction. Structures were converged on r²SCAN+rVV10's own forces, to 0.03 eV/Å unless a doubt says otherwise, by our optimiser, in which a learned potential only chooses the next point. Each energy is then a single point with a search for lower electronic states, magnetic ones included. The values in HSE06-D3(BJ), rev-vdW-DF2 and RPBE are such single points on r²SCAN+rVV10's structures, and not those methods' own minima or saddles. RPBE has no dispersion term, so can put a state that dispersion binds, as it does a large adsorbed molecule, far too high.", "search": "Where a state's sites or forms were searched, that was done with the potential PET-MAD (PET-MAD-S 1.6, learned from r²SCAN without spin), with D3(BJ) added. DFT relaxed the lowest few, and its lowest is given, passing over any that were seen to have split or swapped atoms. A lower form may exist.", "warnings": "The optimiser's points go through the program's interface for dynamics, which can warn of a trajectory's energy whenever the search jumps to an unrelated structure. A real change of electronic state at a given structure shows against its single point, and is then listed as a doubt."}, "known_errors": ["This sort of energy hasn't been checked against measurements.", "On our structures, mostly of non-metals, VASP's single points repeated 133 of r²SCAN+rVV10's barriers to 0.008 eV on average (1% of their mean size), and 159 reaction energies to 0.012 eV (1%). A finer k-mesh moved such values by under 0.01 eV on average (under 1%), and by 0.17 eV at most.", "Energies are electronic ones, extrapolated to no smearing, with no zero-point, thermal or entropy terms and no spin–orbit coupling. They hold for this slab and coverage, and the slab's size wasn't varied for this case."], "doubts": ["Some of these results are doubtful; see the notes after them."], "values": [{"quantity": "incorporation energy", "definition": "The change in energy as an adatom of In and one Si atom of the top layer swap roles, which is negative where that is favoured. Each adatom is in the lowest place that was found near the site, other than those in which it enters the lattice, which can be lower. No path between the two was calculated.", "eV": {"r²SCAN+rVV10": 0.31, "HSE06-D3(BJ)": 0.43, "rev-vdW-DF2": 0.63, "RPBE": 0.66}, "agreement": "The slab's 3 methods with dispersion agree on the sign, and span 0.32 eV, or 103% of r²SCAN+rVV10's value. RPBE, without dispersion, has the same sign as r²SCAN+rVV10."}], "notes": ["HSE06-D3(BJ)'s values are less sure, since the program warned of the state “In as an adatom” and the state “In in the top layer, and the Si atom that it displaced as an adatom nearby” (dispersion reference change, gap may close).", "rev-vdW-DF2's values are less sure, since the program warned of the state “In in the top layer, and the Si atom that it displaced as an adatom nearby” (changed order).", "RPBE's values are less sure, since the program warned of the state “In as an adatom” (changed order)."], "states": {"about": "All of these are r²SCAN+rVV10's, unless a key names another method. An atom's number is its place in the cell, and a bonded neighbour is any atom within about 1.3 times the sum of the covalent radii, which at a saddle can be a mere contact. Bader's charges are left out where their basins were doubtful, and on a slab with covalent bonds between like atoms, where their signs can mislead. Löwdin's are on another scale, and are too positive by the electrons that their orbitals miss, as their mean shows. Atoms' moments are Hirshfeld's. A slab's gap and edges are those of the whole thin slab at its k-points, surface states and underside included, so they aren't the material's own. Those points omit Γ, so they can overstate even the slab's gap, and serve only to compare states. The dipole is the whole cell's, and is positive where its positive end is on top.", "each": [{"state": "In as an adatom", "formula": "InSi₁₁₂H₃₂", "forms_relaxed_by_dft": 3, "bonded_neighbours_Å": {"In145": "Si6 2.83, Si10 2.83, Si22 3.15", "Si11": "Si12 2.34, Si27 2.35, Si23 2.35"}, "loewdin_charges_e": {"In145": 0.22, "Si11": 0.21, "mean of all atoms": 0.04}, "moments_muB": {"cell": 1.0, "Si5": 0.54, "Si4": 0.43, "Si3": -0.32, "Si9": 0.14}, "gap_eV": {"r²SCAN+rVV10": 0.26, "HSE06-D3(BJ)": 0.45}, "band_edges_from_the_vacuum_eV": {"r²SCAN+rVV10": {"highest_filled": -4.76, "lowest_empty": -4.51}, "HSE06-D3(BJ)": {"highest_filled": -4.81, "lowest_empty": -4.36}}, "dipole_e_Å": 0.03, "positions_Å": "Si6 3.21 3.99 14.64; Si10 3.19 7.86 14.70; Si11 8.93 7.92 14.31; Si12 11.16 7.92 15.03; Si22 3.82 5.93 13.43; Si23 8.04 5.86 13.61; Si27 8.04 9.98 13.61; In145 4.00 5.90 16.57"}, {"state": "In in the top layer, and the Si atom that it displaced as an adatom nearby", "formula": "InSi₁₁₂H₃₂", "forms_relaxed_by_dft": 8, "bonded_neighbours_Å": {"Si145": "Si6 2.37, Si10 2.38, Si22 2.42", "In11": "Si23 2.57, Si27 2.57, Si12 2.59"}, "loewdin_charges_e": {"Si145": -0.03, "In11": 0.26, "mean of all atoms": 0.04}, "moments_muB": {"cell": 1.0, "Si12": 0.57, "Si9": -0.54, "Si5": 0.52, "Si2": 0.27}, "gap_eV": {"r²SCAN+rVV10": 0.48, "HSE06-D3(BJ)": 0.76}, "band_edges_from_the_vacuum_eV": {"r²SCAN+rVV10": {"highest_filled": -5.0, "lowest_empty": -4.53}, "HSE06-D3(BJ)": {"highest_filled": -5.1, "lowest_empty": -4.35}}, "dipole_e_Å": -0.1, "positions_Å": "Si6 3.10 4.16 14.80; Si10 3.13 7.76 14.77; In11 8.89 7.91 14.74; Si12 11.48 7.91 14.82; Si22 3.92 5.94 13.36; Si23 7.93 5.82 13.59; Si27 7.95 10.02 13.61; Si145 4.35 5.95 15.73"}]}, "notes_on_the_results": {"doubts": ["In at least one state a bare dimer is flat, with opposed spins, where the clean face's are buckled. "]}, "run_times": ["relaxations with the learned potential PET-MAD and D3(BJ), 2 runs (145 atoms): 253 to 469 s each on 8 vCPUs (AMD EPYC).", "r²SCAN+rVV10 relaxation in our DFT code, with the learned potential PET-MAD choosing the steps, 11 runs (145 atoms): 446 to 3,977 s each on 16 vCPUs (AMD EPYC, Intel Xeon).", "r²SCAN+rVV10 single point in our DFT code, with a search for lower electronic states, 11 runs (145 atoms): 202 to 1,577 s each on 16 vCPUs (AMD EPYC, Intel Xeon).", "rev-vdW-DF2 single point in our DFT code, with a search for lower electronic states, 2 runs (145 atoms): 306 to 557 s each on 16 vCPUs (AMD EPYC, Intel Xeon).", "RPBE single point in our DFT code, with a search for lower electronic states, 2 runs (145 atoms): 230 to 249 s each on 16 vCPUs (AMD EPYC, Intel Xeon 6975P-C).", "HSE06-D3(BJ) single point in our DFT code, with a search for lower electronic states (145 atoms): 1,645 s on 16 vCPUs (AMD EPYC).", "HSE06-D3(BJ) single point in our DFT code, with a search for lower electronic states (145 atoms): 26 s on one H100."]}